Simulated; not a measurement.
{"formula": "Sc4Al3Sn", "space_group": "Pmm2", "property": "Bader charges", "method": {"name": "r²SCAN, with Bader's analysis of the density", "program": "our DFT code", "known_error": "In our tests on over 100 crystals, our DFT code's and VASP's mean charges of an element differed by 0.01 e in the median, and by about 0.3 e at most, in perchlorates, where our DFT code's match a calculation with all the electrons."}, "notes": ["Sites are numbered by element in the order of the structure's list, and are given only where an element's atoms differ by 0.05 e or more.", "A Bader charge is not an oxidation state: in a salt it's usually smaller, and in an alloy it also counts how the atoms share the space.", "Our own script averages the atoms' charges, and gives any maximum of the density on a bond between two like atoms of a non-metal or metalloid to those atoms.", "Electrons between the atoms, as in an electride, count as an atom's unless the density has a maximum there.", "The values leave out spin–orbit coupling."], "structure": {"cell": {"a": 4.014, "b": 4.152, "c": 10.521}, "sites": [["Sc", "1a", 0, 0, 0], ["Sc", "1b", 0, 0.5, 0.5037], ["Sc", "1c", 0.5, 0, 0.2819], ["Sc", "1d", 0.5, 0.5, 0.7709], ["Al", "1a", 0, 0, 0.7194], ["Al", "1b", 0, 0.5, 0.2279], ["Al", "1c", 0.5, 0, 0.5617], ["Sn", "1d", 0.5, 0.5, 0.0545]], "relaxed_in": "r²SCAN", "starting_structure": "a guess, made by putting other elements into a known structure and scaling its cell"}, "values": {"mean_charges_e": {"Sc": 1.43, "Al": -1.18, "Sn": -2.17}, "charges_of_unlike_sites_e": {"Al1": -1.43, "Al2": -0.68, "Al3": -1.44}, "mean_basin_volumes_Å3": {"Sc": 13.5, "Al": 28.2, "Sn": 36.7}}, "ground_state": {"method": "r²SCAN", "program": "our DFT code", "energy_above_hull_meV_per_atom": 125, "magnetic_order": "none"}, "run_times": {"this_property": ["Our DFT code, r²SCAN single point with Bader charges (8 atoms, 480 k-points): 32 s on 4 vCPUs (AMD EPYC)."]}}